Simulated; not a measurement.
{"formula": "Fr2NbAtBr5", "space_group": "I4mm", "property": "magnetic ground state among collinear orders", "method": {"name": "r²SCAN+rVV10", "program": "dft", "known_error": "On insulators without a U in our tests, it told rightly whether a magnet has a net moment or is an antiferromagnet in 124 of 135, missed measured ordered moments by 0.4 μB on average, and gave an order to 9 of 22 that really have none."}, "notes": ["The moments are spins alone, and a site's is that within a sphere whose radius is about 0.4 of its atom's shortest bond. That holds only a third to three quarters of a 4d or 5d ion's spin.", "The values with spin–orbit coupling rest on a further run, with no atom moved and the spins started along c. All the others leave it out.", "Nearly all the compounds of At and Fr from which the hull is built are copies of like elements' compounds, so a missing competing phase is likelier than usual.", "Spin–orbit coupling, left out unless a result names it, is strong in At. In our r²SCAN tests it raised four astatides' formation energies by 0.2 eV per At atom, lowered KAtF₄'s by as much, and narrowed the astatides' gaps by up to 0.9 eV.", "Without a U, the gap in r²SCAN+rVV10 of a compound with moments on an open d shell can be several times too narrow."], "caution": "Some of these results are doubtful; see the notes after them.", "structure": {"cell": {"a": 7.855, "c": 10.919}, "sites": [["Fr", "4b", 0, 0.5, 0], ["Nb", "2a", 0, 0, 0.2494], ["At", "2a", 0, 0, 0.5161], ["Br", "2a", 0, 0, 0.0107], ["Br", "8c", 0.2323, 0.2323, 0.2517]], "relaxed_in": "r²SCAN+rVV10", "starting_structure": "a guess, made by putting other elements into another crystal's structure, with its cell estimated from like compounds, by learned potentials and a fit to DFT's volumes"}, "values": {"magnetic_order": "ferromagnetic", "kind_of_order_is_decided_in_this_method": true, "net_moment_μB_per_formula_unit": 1.0, "magnetisation_T": 0.035, "site_moments_μB": {"Nb": 0.7}, "with_spin_orbit": {"sizes_of_spin_moments_μB": {"Nb": 0.71}, "net_spin_moment_μB_per_formula_unit": 1.0}, "without_it_on_the_same_k_points": {"sizes_of_spin_moments_μB": {"Nb": 0.7}, "net_spin_moment_μB_per_formula_unit": 1.0}, "list_of_orders_from_another_structure_or_filling": [{"order": "parallel spins", "energy_meV_per_magnetic_atom": 0}, {"order": "spins opposed in half of the Nb–Nb pairs at 7.79 Å", "energy_meV_per_magnetic_atom": 1.0}, {"order": "spins opposed in all of the Nb–Nb pairs at 7.79 Å", "energy_meV_per_magnetic_atom": 3.3}]}, "ground_state": {"method": "r²SCAN+rVV10", "program": "dft", "energy_above_hull_meV_per_atom": 11}, "notes_on_the_results": {"notes": ["By their coarse meshes of k-points, the list's energies can be several meV off.", "The runs in the list of orders had another structure, spin state or filling of the orbitals than the ground state, so their energies don't measure the coupling of its spins.", "This is the lowest state found from ten collinear starts. The list's distances and energies, per Nb, are from rougher runs with fewer k-points, on one structure close to the final one. With the two compared states relaxed and with the full k-points, the best other state lies 1.0 meV per Nb higher.", "Parallel spins gain 71 meV per Nb on leaving the crystal's symmetry, under which the electrons share a degenerate level's orbitals equally. That comes from filling some of those orbitals rather than others, together with the distortion, and mostly from the filling if the atoms hardly move.", "A distortion to a lower symmetry shifts atoms by up to 0.02 Å, which is averaged out in the structure that is given."]}}